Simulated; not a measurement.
{"series": "Diffusion of Si along grain boundaries of Ir (fcc)", "what_changes": "the boundary", "about": "These values are gathered from the members' own records, and the series may have further members that aren't given here. A pair of members is compared in the methods that have both. The methods disagree on it if two put it in opposite orders, each by more than any stated margin, and it's otherwise too close to tell if one is within that margin. Signs are counted likewise. A percentage is null where the mean size is within the margin. Agreement between methods doesn't show that they're right.", "quantities": [{"quantity": "activation energy in the easiest direction, in eV", "methods_and_checks": ["r²SCAN forms and saddles in the DFT code, from a learned potential's search, with the other methods as single points on those structures, scaled to their own lattices. They're at 0 K, with one defect in a small periodic cell. Each activation energy counts from the lowest state in its own cell, so a boundary that binds the mover can have a higher one than the crystal and still carry more. H, B, C, N and O were made to travel only as interstitials. This sort missed its lab check, of activation energies in metals. Differences between guests in one metal were off by 0.41 eV, or 148% of their measured size. Differences between metals' self-diffusion were off by 0.50 eV, or 54% of their measured size. Most guests' measurements are of the triple product, which includes segregation, and were compared with the route's top over the guest in the perfect crystal. The median of three of our higher-energy boundaries stood for a polycrystal. Each was taken in its easiest direction, though a real polycrystal needs the harder ones too."], "members": [{"member": "Σ3 (111)[1-10] symmetric tilt boundary", "r²SCAN": 2.81, "PBEsol": 3.28, "RPBE": 2.66}, {"member": "Σ11 (113)[1-10] symmetric tilt boundary", "r²SCAN": 2.7, "PBEsol": 3.0, "RPBE": 2.5}, {"member": "Σ3 (112)[1-10] symmetric tilt boundary", "r²SCAN": 2.36, "PBEsol": 2.49, "RPBE": 2.1}, {"member": "Σ9 (221)[1-10] symmetric tilt boundary", "r²SCAN": 0.98, "PBEsol": 1.01, "RPBE": 0.88}, {"member": "Σ5 (001) twist boundary", "r²SCAN": 2.15, "PBEsol": 2.3, "RPBE": 1.96}, {"member": "Σ7 (321)[-111] symmetric tilt boundary", "r²SCAN": 2.39, "PBEsol": 2.52, "RPBE": 2.17}, {"member": "Σ9 (114)[1-10] symmetric tilt boundary", "r²SCAN": 1.45, "PBEsol": 1.78, "RPBE": 1.38}, {"member": "Σ5 (210)[001] symmetric tilt boundary", "r²SCAN": 2.28, "PBEsol": 2.32, "RPBE": 2.04}, {"member": "Σ5 (310)[001] symmetric tilt boundary", "r²SCAN": 1.94, "PBEsol": 1.96, "RPBE": 1.75}], "agreement": {"margin": 0.05, "all methods": {"on_each_member's_sign": {"agree": 9, "disagree": 0}, "on_each_pair's_order": {"agree": 34, "disagree": 0, "too_close_to_tell": 2}}, "PBEsol against r²SCAN": {"on_each_member's_sign": {"agree": 9, "disagree": 0}, "on_each_pair's_order": {"agree": 34, "disagree": 0, "too_close_to_tell": 2}, "mean_difference": 0.178, "mean_absolute_difference_as_percent_of_the_mean_size": 8.4, "mean_absolute_difference_in_changes_between_members_as_percent_of_their_mean_size": 26.6}, "RPBE against r²SCAN": {"on_each_member's_sign": {"agree": 9, "disagree": 0}, "on_each_pair's_order": {"agree": 35, "disagree": 0, "too_close_to_tell": 1}, "mean_difference": -0.18, "mean_absolute_difference_as_percent_of_the_mean_size": 8.5, "mean_absolute_difference_in_changes_between_members_as_percent_of_their_mean_size": 10.9}}}, {"quantity": "segregation energy of the lowest state, in eV (negative where it's bound)", "methods_and_checks": ["r²SCAN forms and saddles in the DFT code, from a learned potential's search, with the other methods as single points on those structures, scaled to their own lattices. They're at 0 K, with one defect in a small periodic cell. Each activation energy counts from the lowest state in its own cell, so a boundary that binds the mover can have a higher one than the crystal and still carry more. H, B, C, N and O were made to travel only as interstitials. This sort missed its lab check, of activation energies in metals. Differences between guests in one metal were off by 0.41 eV, or 148% of their measured size. Differences between metals' self-diffusion were off by 0.50 eV, or 54% of their measured size. Most guests' measurements are of the triple product, which includes segregation, and were compared with the route's top over the guest in the perfect crystal. The median of three of our higher-energy boundaries stood for a polycrystal. Each was taken in its easiest direction, though a real polycrystal needs the harder ones too."], "members": [{"member": "Σ3 (111)[1-10] symmetric tilt boundary", "r²SCAN": -0.12, "PBEsol": -0.13, "RPBE": -0.12}, {"member": "Σ11 (113)[1-10] symmetric tilt boundary", "r²SCAN": -0.54, "PBEsol": -0.54, "RPBE": -0.51}, {"member": "Σ3 (112)[1-10] symmetric tilt boundary", "r²SCAN": -0.5, "PBEsol": -0.5, "RPBE": -0.48}, {"member": "Σ9 (221)[1-10] symmetric tilt boundary", "r²SCAN": -0.7, "PBEsol": -0.59, "RPBE": -0.67}, {"member": "Σ5 (001) twist boundary", "r²SCAN": -0.76, "PBEsol": -0.77, "RPBE": -0.73}, {"member": "Σ7 (321)[-111] symmetric tilt boundary", "r²SCAN": -0.91, "PBEsol": -0.96, "RPBE": -0.89}, {"member": "Σ9 (114)[1-10] symmetric tilt boundary", "r²SCAN": -0.88, "PBEsol": -0.9, "RPBE": -0.86}, {"member": "Σ5 (210)[001] symmetric tilt boundary", "r²SCAN": -1.28, "PBEsol": -1.28, "RPBE": -1.21}, {"member": "Σ5 (310)[001] symmetric tilt boundary", "r²SCAN": -0.91, "PBEsol": -0.89, "RPBE": -0.89}], "agreement": {"margin": 0.05, "all methods": {"on_each_member's_sign": {"agree": 9, "disagree": 0}, "on_each_pair's_order": {"agree": 31, "disagree": 0, "too_close_to_tell": 5}}, "PBEsol against r²SCAN": {"on_each_member's_sign": {"agree": 9, "disagree": 0}, "on_each_pair's_order": {"agree": 31, "disagree": 0, "too_close_to_tell": 5}, "mean_difference": 0.00444, "mean_absolute_difference_as_percent_of_the_mean_size": 3.3, "mean_absolute_difference_in_changes_between_members_as_percent_of_their_mean_size": 11.6}, "RPBE against r²SCAN": {"on_each_member's_sign": {"agree": 9, "disagree": 0}, "on_each_pair's_order": {"agree": 32, "disagree": 0, "too_close_to_tell": 4}, "mean_difference": 0.0267, "mean_absolute_difference_as_percent_of_the_mean_size": 3.6, "mean_absolute_difference_in_changes_between_members_as_percent_of_their_mean_size": 5.0}}}, {"quantity": "activation energy in the easiest direction less the perfect crystal's, in eV", "methods_and_checks": ["r²SCAN forms and saddles in the DFT code, from a learned potential's search, with the other methods as single points on those structures, scaled to their own lattices. They're at 0 K, with one defect in a small periodic cell. Each activation energy counts from the lowest state in its own cell, so a boundary that binds the mover can have a higher one than the crystal and still carry more. H, B, C, N and O were made to travel only as interstitials. This sort missed its lab check, of activation energies in metals. Differences between guests in one metal were off by 0.41 eV, or 148% of their measured size. Differences between metals' self-diffusion were off by 0.50 eV, or 54% of their measured size. Most guests' measurements are of the triple product, which includes segregation, and were compared with the route's top over the guest in the perfect crystal. The median of three of our higher-energy boundaries stood for a polycrystal. Each was taken in its easiest direction, though a real polycrystal needs the harder ones too."], "members": [{"member": "Σ3 (111)[1-10] symmetric tilt boundary", "r²SCAN": -0.41, "PBEsol": -0.33, "RPBE": -0.33}, {"member": "Σ11 (113)[1-10] symmetric tilt boundary", "r²SCAN": -0.51, "PBEsol": -0.6, "RPBE": -0.48}, {"member": "Σ3 (112)[1-10] symmetric tilt boundary", "r²SCAN": -0.85, "PBEsol": -1.11, "RPBE": -0.88}, {"member": "Σ9 (221)[1-10] symmetric tilt boundary", "r²SCAN": -2.24, "PBEsol": -2.59, "RPBE": -2.1}, {"member": "Σ5 (001) twist boundary", "r²SCAN": -1.06, "PBEsol": -1.31, "RPBE": -1.02}, {"member": "Σ7 (321)[-111] symmetric tilt boundary", "r²SCAN": -0.83, "PBEsol": -1.09, "RPBE": -0.81}, {"member": "Σ9 (114)[1-10] symmetric tilt boundary", "r²SCAN": -1.76, "PBEsol": -1.82, "RPBE": -1.6}, {"member": "Σ5 (210)[001] symmetric tilt boundary", "r²SCAN": -0.93, "PBEsol": -1.29, "RPBE": -0.95}, {"member": "Σ5 (310)[001] symmetric tilt boundary", "r²SCAN": -1.28, "PBEsol": -1.64, "RPBE": -1.24}], "agreement": {"margin": 0.05, "all methods": {"on_each_member's_sign": {"agree": 9, "disagree": 0}, "on_each_pair's_order": {"agree": 34, "disagree": 0, "too_close_to_tell": 2}}, "PBEsol against r²SCAN": {"on_each_member's_sign": {"agree": 9, "disagree": 0}, "on_each_pair's_order": {"agree": 34, "disagree": 0, "too_close_to_tell": 2}, "mean_difference": -0.212, "mean_absolute_difference_as_percent_of_the_mean_size": 21.0, "mean_absolute_difference_in_changes_between_members_as_percent_of_their_mean_size": 26.2}, "RPBE against r²SCAN": {"on_each_member's_sign": {"agree": 9, "disagree": 0}, "on_each_pair's_order": {"agree": 35, "disagree": 0, "too_close_to_tell": 1}, "mean_difference": 0.0511, "mean_absolute_difference_as_percent_of_the_mean_size": 5.7, "mean_absolute_difference_in_changes_between_members_as_percent_of_their_mean_size": 11.2}}}, {"quantity": "activation energy of that mover's dilute flux in the easiest direction less the perfect crystal's, in eV (with the segregation energy counted)", "methods_and_checks": ["r²SCAN forms and saddles in the DFT code, from a learned potential's search, with the other methods as single points on those structures, scaled to their own lattices. They're at 0 K, with one defect in a small periodic cell. Each activation energy counts from the lowest state in its own cell, so a boundary that binds the mover can have a higher one than the crystal and still carry more. H, B, C, N and O were made to travel only as interstitials. This sort missed its lab check, of activation energies in metals. Differences between guests in one metal were off by 0.41 eV, or 148% of their measured size. Differences between metals' self-diffusion were off by 0.50 eV, or 54% of their measured size. Most guests' measurements are of the triple product, which includes segregation, and were compared with the route's top over the guest in the perfect crystal. The median of three of our higher-energy boundaries stood for a polycrystal. Each was taken in its easiest direction, though a real polycrystal needs the harder ones too."], "members": [{"member": "Σ3 (111)[1-10] symmetric tilt boundary", "r²SCAN": -0.53, "PBEsol": -0.46, "RPBE": -0.45}, {"member": "Σ11 (113)[1-10] symmetric tilt boundary", "r²SCAN": -1.05, "PBEsol": -1.14, "RPBE": -1.0}, {"member": "Σ3 (112)[1-10] symmetric tilt boundary", "r²SCAN": -1.35, "PBEsol": -1.61, "RPBE": -1.36}, {"member": "Σ9 (221)[1-10] symmetric tilt boundary", "r²SCAN": -2.94, "PBEsol": -3.18, "RPBE": -2.77}, {"member": "Σ5 (001) twist boundary", "r²SCAN": -1.82, "PBEsol": -2.07, "RPBE": -1.75}, {"member": "Σ7 (321)[-111] symmetric tilt boundary", "r²SCAN": -1.74, "PBEsol": -2.04, "RPBE": -1.71}, {"member": "Σ9 (114)[1-10] symmetric tilt boundary", "r²SCAN": -2.64, "PBEsol": -2.72, "RPBE": -2.46}, {"member": "Σ5 (210)[001] symmetric tilt boundary", "r²SCAN": -2.21, "PBEsol": -2.57, "RPBE": -2.15}, {"member": "Σ5 (310)[001] symmetric tilt boundary", "r²SCAN": -2.19, "PBEsol": -2.53, "RPBE": -2.13}], "agreement": {"margin": 0.05, "all methods": {"on_each_member's_sign": {"agree": 9, "disagree": 0}, "on_each_pair's_order": {"agree": 34, "disagree": 0, "too_close_to_tell": 2}}, "PBEsol against r²SCAN": {"on_each_member's_sign": {"agree": 9, "disagree": 0}, "on_each_pair's_order": {"agree": 34, "disagree": 0, "too_close_to_tell": 2}, "mean_difference": -0.206, "mean_absolute_difference_as_percent_of_the_mean_size": 12.1, "mean_absolute_difference_in_changes_between_members_as_percent_of_their_mean_size": 17.7}, "RPBE against r²SCAN": {"on_each_member's_sign": {"agree": 9, "disagree": 0}, "on_each_pair's_order": {"agree": 34, "disagree": 0, "too_close_to_tell": 2}, "mean_difference": 0.0767, "mean_absolute_difference_as_percent_of_the_mean_size": 4.3, "mean_absolute_difference_in_changes_between_members_as_percent_of_their_mean_size": 7.5}}}]}